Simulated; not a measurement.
{"series": "Light impurities in ZrB₂, at Zr vacancies", "what_changes": "the guest", "about": "These values are gathered from the members' own records, and the series may have further members that aren't given here. A pair of members is compared in the methods that have both. The methods disagree on it if two put it in opposite orders, each by more than any stated margin, and it's otherwise too close to tell if one is within that margin. Signs are counted likewise. A percentage is null where the mean size is within the margin. Agreement between methods doesn't show that they're right.", "quantities": [{"quantity": "the static solution energy from the guest's element, with the removed atom going to its own pure element, in eV", "methods_and_checks": ["Calculated in VASP, in an ideal crystal, at r²SCAN's structures, which began from learned potentials' searches. The other methods are single points. We found no sound measurement for this sort of guest and host, so these values are unchecked."], "members": [{"member": "H", "note": "The guest's element is taken as H₂ gas.", "r²SCAN": 5.48, "r²SCAN+rVV10": 5.61, "PBEsol": 5.69, "RPBE": 5.35}, {"member": "C", "note": "The guest's element is taken as diamond, which is not its standard state. That vacancy isn't a plain one: with the guest a host atom leaves its site.", "r²SCAN": 8.66, "r²SCAN+rVV10": 8.74, "PBEsol": 8.5, "RPBE": 8.19}, {"member": "N", "note": "The guest's element is taken as N₂ gas.", "r²SCAN": 7.18, "r²SCAN+rVV10": 7.29, "PBEsol": 7.54, "RPBE": 7.33}, {"member": "O", "note": "The guest's element is taken as O₂ gas.", "r²SCAN": 4.81, "r²SCAN+rVV10": 4.87, "PBEsol": 5.15, "RPBE": 4.98}, {"member": "F", "note": "The guest's element is taken as F₂ gas.", "r²SCAN": 4.79, "r²SCAN+rVV10": 4.85, "PBEsol": 5.3, "RPBE": 5.08}, {"member": "Cl", "note": "The guest's element is taken as Cl₂ gas.", "r²SCAN": 9.05, "r²SCAN+rVV10": 8.95, "PBEsol": 8.89, "RPBE": 9.03}], "agreement": {"margin": 0.03, "all methods": {"on_each_member's_sign": {"agree": 6, "disagree": 0}, "on_each_pair's_order": {"agree": 14, "disagree": 0, "too_close_to_tell": 1}}, "r²SCAN+rVV10 against r²SCAN": {"on_each_member's_sign": {"agree": 6, "disagree": 0}, "on_each_pair's_order": {"agree": 14, "disagree": 0, "too_close_to_tell": 1}, "mean_difference": 0.0567, "mean_absolute_difference_as_percent_of_the_mean_size": 1.4, "mean_absolute_difference_in_changes_between_members_as_percent_of_their_mean_size": 3.8}, "PBEsol against r²SCAN": {"on_each_member's_sign": {"agree": 6, "disagree": 0}, "on_each_pair's_order": {"agree": 14, "disagree": 0, "too_close_to_tell": 1}, "mean_difference": 0.183, "mean_absolute_difference_as_percent_of_the_mean_size": 4.4, "mean_absolute_difference_in_changes_between_members_as_percent_of_their_mean_size": 14.6}, "RPBE against r²SCAN": {"on_each_member's_sign": {"agree": 6, "disagree": 0}, "on_each_pair's_order": {"agree": 14, "disagree": 0, "too_close_to_tell": 1}, "mean_difference": -0.00167, "mean_absolute_difference_as_percent_of_the_mean_size": 3.1, "mean_absolute_difference_in_changes_between_members_as_percent_of_their_mean_size": 14.1}}}, {"quantity": "the static binding energy of an interstitial guest to the vacancy, positive where they attract, in eV", "methods_and_checks": ["Calculated in VASP, in an ideal crystal, at r²SCAN's structures, which began from learned potentials' searches. The other methods are single points. We found no sound measurement for this sort of guest and host, so these values are unchecked."], "members": [{"member": "H", "r²SCAN": 1.17, "r²SCAN+rVV10": 1.18, "PBEsol": 1.21, "RPBE": 1.17}, {"member": "C", "note": "That vacancy isn't a plain one: with the guest a host atom leaves its site.", "r²SCAN": 1.04, "r²SCAN+rVV10": 1.19, "PBEsol": 1.77, "RPBE": 1.16}, {"member": "N", "r²SCAN": 0.9, "r²SCAN+rVV10": 0.89, "PBEsol": 0.9, "RPBE": 0.94}, {"member": "O", "r²SCAN": 1.68, "r²SCAN+rVV10": 1.74, "PBEsol": 1.91, "RPBE": 1.8}, {"member": "F", "r²SCAN": 3.06, "r²SCAN+rVV10": 3.1, "PBEsol": 3.3, "RPBE": 3.17}, {"member": "Cl", "r²SCAN": 7.18, "r²SCAN+rVV10": 7.33, "PBEsol": 7.56, "RPBE": 7.05}], "agreement": {"margin": 0.03, "all methods": {"on_each_member's_sign": {"agree": 6, "disagree": 0}, "on_each_pair's_order": {"agree": 14, "disagree": 1}}, "r²SCAN+rVV10 against r²SCAN": {"on_each_member's_sign": {"agree": 6, "disagree": 0}, "on_each_pair's_order": {"agree": 14, "disagree": 0, "too_close_to_tell": 1}, "mean_difference": 0.0667, "mean_absolute_difference_as_percent_of_the_mean_size": 2.8, "mean_absolute_difference_in_changes_between_members_as_percent_of_their_mean_size": 3.3}, "PBEsol against r²SCAN": {"on_each_member's_sign": {"agree": 6, "disagree": 0}, "on_each_pair's_order": {"agree": 14, "disagree": 1}, "mean_difference": 0.27, "mean_absolute_difference_as_percent_of_the_mean_size": 10.8, "mean_absolute_difference_in_changes_between_members_as_percent_of_their_mean_size": 12.3}, "RPBE against r²SCAN": {"on_each_member's_sign": {"agree": 6, "disagree": 0}, "on_each_pair's_order": {"agree": 14, "disagree": 0, "too_close_to_tell": 1}, "mean_difference": 0.0433, "mean_absolute_difference_as_percent_of_the_mean_size": 3.5, "mean_absolute_difference_in_changes_between_members_as_percent_of_their_mean_size": 4.4}}}]}